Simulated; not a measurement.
{"property": "segregation of a dopant, solute or vacancy to a planar fault", "host": "Cu", "host_structure": "fcc", "fault": "top of the slip by 1/6[1 1 -2] on (1 1 1)", "guest": "Mn on a site of Cu", "series": ["Guests on sites of Cu at the top of the slip by 1/6[1 1 -2] on (1 1 1) in fcc Cu"], "definition": "A segregation energy is that of the cell with the guest at a site, less that with it at the reference, 11.4 Å from the fault's middle. A negative one means that the fault binds the guest. The crystal has slipped by 0.53 of the vector, where its energy is highest, so a negative one lowers the barrier to slip.", "method": "r²SCAN, with plane waves and PAW, in a fixed periodic cell of 132 sites, in which the faults lie 23 Å apart and the guest 8.8 Å from its images. The learned potential PET-MAD, which knows no charge, relaxed 15 starts, with the guest or its neighbours pushed off each site. r²SCAN relaxed every atom, from each ideal site, keeping each start's symmetry, with each atomic plane's centre held sideways. The plane waves faded out smoothly about a cutoff of 480 eV, with Gaussian smearing of 0.2 eV, and energies are taken to zero width. It was relaxed on 4×4×1 k-points, and its energy is on 7×7×2. The DFT code's search for lower electronic states ran on each final structure, on the coarser mesh, and included magnetic ones. PBEsol and RPBE repeated the main sites as single points on r²SCAN's structures, at 360 and 360 eV. The structures were scaled by 0.997 for PBEsol and 1.027 for RPBE, which brings the pure host to that functional's own volume. There is no spin–orbit coupling, and no vibration or temperature. Neighbours are listed out to 3.08 Å, or to 1.22 times the nearest one's distance if that is more.", "known_errors": "These segregation energies haven't been checked against measurements. Wider or longer cells, or denser k-meshes, moved the energies of ten substitutional solutes in nonmagnetic elemental metals by 0.005 eV (5%) on average, and at most by 0.02. Larger cells weren't tried in compounds. A search with three times the starts and no symmetry changed one of 13 cases drawn at random, none of them an interstitial, by over 0.01 eV. That was Ni in TiN, by 0.06, which can leave its site in several directions. A metal's expansion is an estimate, corrected by the finer mesh's stress and a guessed stiffness, and can differ by 0.05 Å from its relaxed structure's.", "segregation_energy_on_the_site_nearest_the_fault's_middle_eV": {"r2SCAN": -0.032, "PBEsol": -0.011, "RPBE": -0.014}, "agreement": "The methods agree on the sign. They span 0.021, or 111% of their mean size.", "sites": [{"height_ang": -1.06, "segregation_energy_eV": {"r2SCAN": -0.032, "PBEsol": -0.011, "RPBE": -0.014}, "r2SCAN": {"without_the_guest": {"neighbours_ang": "2 Cu at 2.471, 9 Cu at 2.529, 1 Cu at 3.018, 1 Cu at 3.081", "bader_charge_e": 0.0}, "neighbours_ang": "2 Cu at 2.508, 2 Cu at 2.549, 4 Cu at 2.565, 3 Cu at 2.581, 1 Cu at 2.985, 1 Cu at 3.043", "move_off_the_site_ang": 0.03, "bader_charge_e": 0.7, "moment_muB": 3.9, "segregation_on_the_coarser_mesh_eV": -0.031}}, {"height_ang": -3.13, "segregation_energy_eV": {"r2SCAN": -0.009, "PBEsol": -0.006, "RPBE": -0.005}, "r2SCAN": {"without_the_guest": {"neighbours_ang": "12 Cu at 2.529", "bader_charge_e": 0.0}, "neighbours_ang": "6 Cu at 2.555, 5 Cu at 2.565, 1 Cu at 2.568", "move_off_the_site_ang": 0.01, "bader_charge_e": 0.7, "moment_muB": 3.86, "segregation_on_the_coarser_mesh_eV": -0.011}}, {"height_ang": -5.19, "segregation_energy_eV": {"r2SCAN": -0.001}, "r2SCAN": {"without_the_guest": {"neighbours_ang": "12 Cu at 2.528", "bader_charge_e": 0.0}, "neighbours_ang": "6 Cu at 2.555, 6 Cu at 2.563", "move_off_the_site_ang": 0.0, "bader_charge_e": 0.7, "moment_muB": 3.86, "segregation_on_the_coarser_mesh_eV": 0.002}}, {"height_ang": -9.32, "segregation_energy_eV": {"r2SCAN": 0.0}, "r2SCAN": {"without_the_guest": {"neighbours_ang": "12 Cu at 2.528", "bader_charge_e": 0.0}, "neighbours_ang": "6 Cu at 2.555, 6 Cu at 2.563", "move_off_the_site_ang": 0.0, "bader_charge_e": 0.7, "moment_muB": 3.86, "segregation_on_the_coarser_mesh_eV": 0.001}}, {"height_ang": -11.39, "role": "the reference", "stands_at_eV": 0.0, "r2SCAN": {"without_the_guest": {"neighbours_ang": "12 Cu at 2.528", "bader_charge_e": 0.0}, "neighbours_ang": "6 Cu at 2.555, 6 Cu at 2.563", "move_off_the_site_ang": 0.0, "bader_charge_e": 0.7, "moment_muB": 3.86}}], "change_in_the_fault's_energy_for_each_percent_of_those_sites_mJ_per_m2": {"about": "It's an estimate for dilute guests spread at random, with no segregation. One part sums the energies on the 6 atomic planes of Cu nearest the fault, and is uncertain by about 0.9, from the reference alone. The other is from the fault's own stress, as each per cent changes the lattice by +0.101%, taken as alike along all axes.", "r2SCAN": -1.6, "its_parts": {"from_the_sites": -2.4, "from_the_lattice": 0.8}}, "relaxation_volume_at_the_reference_from_the_cell's_pressure_r2SCAN_ang3": 3.5, "clean_fault_r2SCAN": {"energy_mJ_per_m2": 187, "expansion_along_the_normal_ang": 0.06, "volume_for_each_site_ang3": 11.46}, "perfect_crystal_r2SCAN": {"space_group": "Fm-3m (225)", "unstrained_cell_to_which_the_indices_refer": {"a_ang": 3.576, "b_ang": 3.576, "c_ang": 3.576, "alpha": 90.0, "beta": 90.0, "gamma": 90.0}, "bulk_modulus_at_fixed_shape_and_sites_GPa": 162}, "structures_r2SCAN": {"about": "The atoms are those nearest the guest, in Å from it, with z along the fault's normal.", "cell_ang": [[7.585, -4.379, 0.0], [0.0, 8.759, 0.0], [-0.594, -0.343, 22.775]], "at_a_height_of_-1.06_ang": ["Mn 0.000 0.000 0.000", "Cu -0.609 1.140 2.149", "Cu 0.683 -1.097 2.149", "Cu 1.277 -2.206 -0.017", "Cu -1.272 2.209 -0.017", "Cu 1.281 2.221 -0.035", "Cu 2.564 -0.002 -0.035", "Cu -1.288 -2.219 -0.035", "Cu -2.566 -0.006 -0.035", "Cu -1.278 -0.738 -2.118", "Cu -0.001 1.475 -2.118", "Cu 1.276 -0.738 -2.118", "Cu -1.848 -1.067 2.088", "Cu 1.919 1.108 2.086", "Cu 0.001 -2.910 -2.094", "Cu -2.520 1.455 -2.094", "Cu 2.520 1.455 -2.099", "Cu -0.591 -3.262 2.099", "Cu -3.121 1.119 2.099", "Cu 3.197 -1.075 2.100", "Cu 0.668 3.307 2.100", "Cu -0.596 -0.344 4.180", "Cu -1.865 3.316 2.106", "Cu 1.940 -3.274 2.106", "Cu 3.789 2.187 -0.033", "Cu 0.000 -4.377 -0.028", "Cu -3.791 2.189 -0.028", "Cu -1.262 3.657 -2.099", "Cu 2.536 -2.921 -2.099", "Cu 3.800 -0.737 -2.103"], "at_the_reference": ["Mn 0.000 0.000 0.000", "Cu 1.277 2.213 0.000", "Cu 2.555 0.000 0.000", "Cu -1.277 -2.213 0.000", "Cu 1.278 -2.213 0.000", "Cu -2.555 0.000 0.000", "Cu -1.278 2.213 0.000", "Cu -1.279 -0.738 -2.095", "Cu -1.279 0.739 2.095", "Cu 0.000 1.477 -2.095", "Cu 0.000 -1.477 2.095", "Cu 1.279 -0.739 -2.095", "Cu 1.279 0.738 2.095", "Cu -2.523 -1.456 2.069", "Cu 2.523 1.456 -2.069", "Cu 2.523 -1.456 2.069", "Cu 0.000 -2.913 -2.069", "Cu 0.000 2.913 2.069", "Cu -2.523 1.456 -2.069", "Cu 3.793 2.190 0.000", "Cu 0.000 4.379 0.000", "Cu 3.793 -2.190 0.000", "Cu 3.799 -0.734 -2.072", "Cu -2.536 2.923 2.072", "Cu -1.263 3.657 -2.072", "Cu -1.263 -3.657 2.072", "Cu 1.263 3.657 -2.072", "Cu 1.263 -3.657 2.072", "Cu 2.536 -2.923 -2.072", "Cu -3.799 0.734 2.072"]}, "run_times": ["r²SCAN relaxation of the perfect crystal, in the DFT code (1 atoms): 12 s on 8 vCPUs (AMD EPYC).", "r²SCAN single points of the perfect crystal, in the DFT code (11 atoms): 170 s on 8 vCPUs (AMD EPYC).", "r²SCAN relaxations and single points along a slip, in the DFT code, 2 runs (11 atoms): 108 to 1,056 s each on 16 vCPUs (AMD EPYC).", "a search of a guest's sites and forms on the learned potential PET-MAD (132 atoms): 40 s on 16 vCPUs (Intel Xeon).", "r²SCAN runs of the wide cell without a guest, in the DFT code, 2 runs (132 atoms): 66 to 477 s each on 16 vCPUs (AMD EPYC).", "r²SCAN relaxation and single point of a guest at one site, in the DFT code, 4 runs (132 atoms): 644 to 1,532 s each on 32 vCPUs (AMD EPYC, Intel Xeon).", "r²SCAN relaxation and single point of a guest at one site, in the DFT code (132 atoms): 865 s on 16 vCPUs (AMD EPYC).", "PBEsol search for the perfect crystal's volume, in the DFT code (1 atoms): 4 s on 8 vCPUs (AMD EPYC).", "PBEsol single points on r²SCAN's structures, in the DFT code, 3 runs (132 atoms): 641 to 948 s each on 16 vCPUs (AMD EPYC).", "RPBE search for the perfect crystal's volume, in the DFT code (1 atoms): 6 s on 8 vCPUs (AMD EPYC).", "RPBE single points on r²SCAN's structures, in the DFT code, 3 runs (132 atoms): 588 to 1,038 s each on 16 vCPUs (AMD EPYC)."]}